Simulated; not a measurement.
{"formula": "Sr3AlP3", "space_group": "Pnma", "property": "orbital make-up of the electronic states", "method": {"name": "r²SCAN+rVV10, with Löwdin's projections of the states", "program": "our DFT code", "known_error": "In our tests on 61 crystals, our DFT code and VASP agreed within 0.05 eV on a centre and 1 point on a share nine times in ten, but another choice of orbitals often changes a share by 10 to 60% of itself, and typically moves a centre by 0.1 eV, or by 0.3 for an early metal's d and 0.7 for a metal's p."}, "notes": ["Our DFT code projects the states on free atoms' orbitals, made orthogonal by Löwdin's method, and our own script averages over energy, so counts and shares are approximate.", "A shell's centre is the mean energy of the middle 80% of its filled states, over all its element's atoms, and its marks are the means around their 10% and 90% points. Its count includes its share of the bonds, so a formally empty shell has one too.", "Energies are from the valence-band top, and states are counted down to −17 eV. A shell may have gaps between its marks, so its centre is a mean and needn't be a level. Weight in a distant band can pull a mark far out, and the centre too.", "The shares of the highest filled and the lowest empty state are means over any states that are degenerate with them. Those within 0.3 eV can differ, since a flatter band nearby can outweigh that state.", "The rest of the states lies in shells that aren't named, such as most elements' outer s, or in no orbital, as between the atoms. Most metals' empty p shells aren't projected on, so their neighbours' counts and shares take in part of that weight.", "The empty d shell of Sr is projected on for the shares, and not for the counts.", "The d shell of Sr is wide enough to take in part of the neighbours' states, so its weight in the filled states can be too high."], "caution": "The crystal's structure or ground state is in some doubt; see the notes after the results.", "structure": {"cell": {"a": 12.731, "b": 4.245, "c": 13.507}, "sites": [["Sr", "4c", 0.0798, 0.25, 0.1038], ["Sr", "4c", 0.276, 0.25, 0.2953], ["Sr", "4c", 0.3635, 0.25, -0.0005], ["Al", "4c", 0.0565, 0.25, 0.7049], ["P", "4c", 0.0375, 0.25, 0.3446], ["P", "4c", 0.0887, 0.25, 0.8794], ["P", "4c", 0.2293, 0.25, 0.6286]], "relaxed_in": "r²SCAN+rVV10", "starting_structure": "a guess, made by putting other elements into another crystal's structure, and relaxing or resizing it with learned potentials"}, "values": {"filled_shells": {"Al 3p": {"electrons_per_atom": 1.9, "centre_eV": null, "lower_mark_eV": null, "upper_mark_eV": -1.8}, "P 3p": {"electrons_per_atom": 4.6, "centre_eV": -1.52, "lower_mark_eV": -3.4, "upper_mark_eV": -0.5}}, "shares_within_0.3_eV_of_the_valence_band_top_percent": {"P 3p": 82, "Sr 4d": 14, "Al 3p": 1, "the rest": 3}, "shares_within_0.3_eV_of_the_conduction_band_bottom_percent": {"Sr 4d": 52, "Al 3p": 21, "P 3p": 7, "the rest": 20}, "shares_of_the_highest_filled_state_percent": {"P 3p": 85, "Sr 4d": 12, "Al 3p": 1, "the rest": 2}, "shares_of_the_lowest_empty_state_percent": {"Sr 4d": 55, "Al 3p": 21, "P 3p": 5, "the rest": 18}}, "ground_state": {"method": "r²SCAN+rVV10", "program": "our DFT code", "energy_above_hull_meV_per_atom": 17, "magnetic_order": "none"}, "notes_on_the_results": {"notes": ["Part of Al 3p lies far down, among the s bands, which pull its lower mark down to −9.4 eV, and can pull its centre too, which comes out at −4.53 eV, so neither is given as a value.", "The remaining notes are on the crystal's structure and ground state.", "The crystal lies 17 meV per atom above another structure of this formula, one built by analogy with a form of Sr₃GaP₃, in space group Cmce.", "At its size, the gap in r²SCAN+rVV10 is typically 20 to 40% too narrow, by our tests, and can be under half the real one."]}, "run_times": {"this_property": ["Our DFT code, r²SCAN+rVV10 single point with density of states, 2 runs (28 atoms, 54 k-points, 260-point k-mesh for the density of states): 56 to 78 s each on 16 vCPUs (AMD EPYC).", "Of these, the runs added for the analysis of the shells (methods run: r²SCAN+rVV10) used 15 vCPU-minutes.", "Of these, the runs added for the analysis of the band edges (methods run: r²SCAN+rVV10) used 21 vCPU-minutes.", "A calculation may also rest on runs that weren't added for it."]}}